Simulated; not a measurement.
{"property": "nucleation of a metal on a surface: a small cluster, flat against heaped", "metal": "Pt", "atoms": 3, "substrate": "TiN(111), with a full layer of NH in the places of the next N", "series": ["Pt clusters on TiN(111), with a full layer of NH in the places of the next N, by the number of atoms", "Clusters of 3 atoms on TiN(111), with a full layer of NH in the places of the next N, by the metal", "Clusters of 3 Pt atoms, by the substrate"], "slab": "The slab was cut from the bulk crystal, with 7 atomic layers, of which 4 are Ti. The lowest 3 are held at the bulk's places. A held layer of O covers its back. Its cell has 120 atoms. The full, ordered layer is an idealised ending.", "method": "Plane-wave PAW DFT, with a dipole correction, a 3×3 k-mesh and 0.15 eV of Gaussian smearing, from which the energies are extrapolated to none. r²SCAN+rVV10 (cutoff 570 eV) chose the structures. RPBE (510 eV) and PBEsol (510 eV) relaxed those again wherever they give a value, with no wider search. All are on r²SCAN+rVV10's lattice. In the DFT code each final energy had a search for lower electronic states with collinear spins, which doesn't try every magnetic order. There is no spin–orbit, zero-point or thermal term, and no vibrations were calculated. The free atom is in each method's lowest state, which needn't be the real atom's.", "search": "The learned potentials PET-MAD-S v1.6.0 and PET-OMat-S v1.0.0 (with D3) and a third one relaxed 454 random, grown and altered starts, some of them as deep as the lone adatom, and any that split or came within 4.3 Å of its periodic image was dropped. r²SCAN+rVV10 at 450 eV on a 2×2 k-mesh shifted off Γ began to relax 47 of their low structures, and went on with 11, of which 6 had the full settings. A potential also chose some of the relaxations' steps, but every structure here ends on DFT's own forces (at most 0.06 eV/Å, or 0.08 in the other relaxed methods).", "definitions": "A cluster is heaped if an atom sits on top of others, or stands over 1.2 Å above one and clearly further from the slab, so an upright one counts. Any other is called flat, and can be tilted, puckered or even three-dimensional. Either may be a saddle. One under which a bond of the slab has parted counts apart, as reacted. Reactions, alloying and defects weren't searched for. But for their difference, the energies are of the lower of flat and heaped, and a positive binding is a gain.", "known_errors": "This method missed our own marks against measurements. In r²SCAN+rVV10, dimers' binding on metals had a median error of 47% (0.09 eV; always guessing the measured median gives 34%), too strong in 6 of 14, with the right sign in 10 of 11 changes over 0.1 eV. Lone atoms' binding, nearly all on metals, had a median error of 26% (0.53 eV; always guessing the measured median gives 15%), too strong in 21 of 26, with the right sign in 48 of 62 changes over 0.1 eV. Whether the flat cluster of six is the lower gave the observed wetting in 50 of 59 pairs, and wrongly said 'wets' in 9 and 'does not wet' in 0, while guessing that metals alone are wetted gets 50. No nitride, silica or passivated face was among these. A search of twice the effort from another seed, on 25 random pairs of this sort, ended over 0.1 eV lower for 8 of 129 structures and as much higher for 1 (by at most 1.2 eV, or 11% of that one's binding against free atoms). It found 6 forms that the first hadn't, and missed 3. With a denser mesh (and a metal one layer thicker) or a wider sheet, the binding per atom of 12 clusters of four against free atoms moved by at most 0.09 eV (2%). Heaped less flat moved by at most 0.11 eV (10% of its mean size), but for one case whose new search missed the lowest heap, by 2.0 eV.", "doubts": ["Some of these results are doubtful; see the notes after them."], "energies_eV": {"heaped less flat, for the whole cluster (positive if flat is lower)": {"r²SCAN+rVV10": -0.93, "RPBE": -0.69, "PBEsol": -1.06}, "binding per atom, against lone adatoms": {"r²SCAN+rVV10": 1.27, "RPBE": 1.32, "PBEsol": 1.14}, "binding of the last atom, against a lone adatom": {"r²SCAN+rVV10": 2.2, "RPBE": 2.29, "PBEsol": 2.1}, "energy per atom over the bulk metal": {"r²SCAN+rVV10": 2.63, "RPBE": 2.07, "PBEsol": 2.63}, "binding per atom, against free atoms": {"r²SCAN+rVV10": 3.48, "RPBE": 2.76, "PBEsol": 3.79}}, "agreement_on_the_sign": {"heaped less flat, for the whole cluster (positive if flat is lower)": "all 3 methods agree", "binding per atom, against lone adatoms": "all 3 methods agree"}, "reacted_over_the_lowest_intact_in_r²SCAN+rVV10_eV": -1.65, "structures_in_r²SCAN+rVV10": {"surface_cell_ang": [[10.35, 0.0], [-5.17, 8.96]], "flat": {"shape": "a line", "raised_atoms": 0, "distances_between_neighbours_ang": [2.38, 2.38], "each_atom's_nearest_in_the_slab_ang": ["H 2.09, H 2.11", "H 1.90", "H 2.08, H 2.11"], "heights_over_the_clean_slab's_highest_atom_but_H_ang": [2.75, 2.91, 2.74], "largest_move_of_a_slab_atom_but_H_ang": 0.09, "bader_charge_e": -0.81, "atoms'_Hirshfeld_moments_muB": [0.6, 0.8, 0.6], "moment_of_the_cell_muB": 2.0, "work_function_eV": 5.18, "binding_within_the_cluster_lifted_off_and_frozen_eV": 6.45, "binding_of_that_frozen_cluster_to_the_slab_eV": 3.05, "distance_to_its_periodic_image_ang": 5.6, "atoms_from_its_middle_ang": ["Pt 1.18 2.06 -0.05", "Pt 0.00 0.00 0.11", "Pt -1.19 -2.06 -0.06"], "nearest_slab_atoms_ang": ["H -0.05 -0.04 -1.80", "H -0.26 -2.78 -1.77", "H 2.22 1.51 -1.77", "H -2.32 -1.60 -1.78", "H 0.15 2.71 -1.77", "N -0.07 -0.07 -2.89", "N -0.08 -3.03 -2.82", "N 2.50 1.43 -2.82", "N -2.63 -1.56 -2.81", "N -0.06 2.91 -2.81", "H 2.53 4.44 -1.79", "H 2.39 -1.50 -1.79"]}, "heaped": {"shape": "planar", "raised_atoms": 2, "distances_between_neighbours_ang": [2.43, 2.48, 2.48], "each_atom's_nearest_in_the_slab_ang": ["N 2.12, N 2.12, H 2.38, H 2.38, H 2.41", "H 3.12, H 3.16, H 3.23", "H 3.12, H 3.16, H 3.22"], "heights_over_the_clean_slab's_highest_atom_but_H_ang": [1.54, 3.49, 3.49], "largest_move_of_a_slab_atom_but_H_ang": 0.13, "bader_charge_e": -0.23, "atoms'_Hirshfeld_moments_muB": [0.0, 0.0, 0.0], "moment_of_the_cell_muB": 0.0, "work_function_eV": 4.29, "binding_within_the_cluster_lifted_off_and_frozen_eV": 7.43, "binding_of_that_frozen_cluster_to_the_slab_eV": 3.01, "distance_to_its_periodic_image_ang": 8.3, "atoms_from_its_middle_ang": ["Pt 0.31 0.54 -1.30", "Pt -1.21 0.34 0.65", "Pt 0.90 -0.88 0.65"], "nearest_slab_atoms_ang": ["N 1.82 0.16 -2.74", "N -0.78 1.66 -2.74", "H 2.45 -0.20 -2.02", "H -1.40 2.02 -2.02", "H -0.87 -1.50 -1.84", "Ti 0.04 0.07 -3.83", "N -0.86 -1.48 -2.86", "H 1.71 2.96 -1.86", "H 1.68 -2.78 -1.83", "H -3.25 0.07 -1.83", "N 1.79 3.11 -2.86"]}, "reacted": {"shape": "planar", "distances_between_neighbours_ang": [2.48, 2.48, 2.55], "each_atom's_nearest_in_the_slab_ang": ["N 2.02, N 2.04", "H 1.55", "H 1.54"], "heights_over_the_clean_slab's_highest_atom_but_H_ang": [1.29, 3.2, 3.41], "slab_bonds_parted": {"H–N": 2}, "largest_move_of_a_slab_atom_but_H_ang": 0.15, "bader_charge_e": 0.0, "atoms'_Hirshfeld_moments_muB": [0.0, 0.0, 0.0], "moment_of_the_cell_muB": 0.0, "work_function_eV": 4.47, "distance_to_its_periodic_image_ang": 8.1, "atoms_from_its_middle_ang": ["Pt -0.16 -0.43 -1.34", "Pt -0.97 0.94 0.57", "Pt 1.13 -0.51 0.78"], "nearest_slab_atoms_ang": ["H 2.60 -0.30 0.38", "H -2.51 0.91 0.48", "N -1.65 -0.03 -2.64", "N 0.97 -1.55 -2.61", "H 1.08 1.70 -1.64", "Ti -0.75 -1.50 -3.68", "N 1.06 1.62 -2.66", "H -1.58 -2.93 -1.65", "H -1.58 2.87 -1.60", "Ti -0.74 1.48 -3.63", "Ti 1.83 0.00 -3.60", "N -1.63 -3.03 -2.66"]}}, "lone_adatom": {"binding_against_the_free_atom_eV": {"r²SCAN+rVV10": 2.21, "RPBE": 1.44, "PBEsol": 2.65}, "in_r²SCAN+rVV10": {"each_atom's_nearest_in_the_slab_ang": ["N 1.94"], "heights_over_the_clean_slab's_highest_atom_but_H_ang": [1.87], "largest_move_of_a_slab_atom_but_H_ang": 0.17, "bader_charge_e": -0.23, "atoms'_Hirshfeld_moments_muB": [0.0], "moment_of_the_cell_muB": 0.0, "work_function_eV": 3.42}}, "free_atom's_unpaired_electrons": {"r²SCAN+rVV10": 2.0, "RPBE": 2.0, "PBEsol": 2.0}, "bulk_metal_cohesive_energy_eV": {"r²SCAN+rVV10": 6.11, "RPBE": 4.83, "PBEsol": 6.41}, "clean_slab_in_r²SCAN+rVV10": {"work_function_eV": 2.51}, "other_runs": "Those of the lone adatom, the clean slab and the other references are in this pair's record of two atoms, and each smaller cluster's in its own.", "notes_on_the_results": {"doubts": ["With 1, 2 and 3 Pt a reacted structure lies lower in r²SCAN+rVV10, so the intact ones that the energies use are only metastable.", "The program questioned the state or energy of the free atom in PBEsol (fractionally_occupied_shell)."]}, "run_times": ["relaxations with a learned potential, and not DFT, 4 runs (123 atoms): 1 to 16 s each on one shared H100.", "search for a cluster's structures on the learned potential PET-MAD-S v1.6.0 (123 atoms): 703 s on 8 vCPUs (AMD EPYC).", "search for a cluster's structures on the learned potential PET-OMat-S v1.0.0 (123 atoms): 707 s on 8 vCPUs (AMD EPYC).", "r²SCAN+rVV10 points of a first look at a cluster, in the DFT code, 10 runs (123 atoms): 75 to 296 s each on 8 vCPUs (AMD EPYC, Intel Xeon).", "r²SCAN+rVV10 points of a first look at a cluster (first steps chosen on PET-MAD-S v1.6.0, corrected to them), in the DFT code, 9 runs (123 atoms): 95 to 219 s each on 8 vCPUs (AMD EPYC, Intel Xeon).", "r²SCAN+rVV10 points of a first look at a cluster (first steps chosen on PET-OMat-S v1.0.0, corrected to them), in the DFT code, 13 runs (123 atoms): 88 to 404 s each on 8 vCPUs (AMD EPYC, AMD EPYC 9755, Intel Xeon).", "r²SCAN+rVV10 points that relax a cluster (first steps chosen on PET-MAD-S v1.6.0, corrected to them), in the DFT code, 2 runs (123 atoms): 167 to 231 s each on 8 vCPUs (Intel Xeon).", "r²SCAN+rVV10 points that relax a cluster (first steps chosen on PET-OMat-S v1.0.0, corrected to them), in the DFT code, 3 runs (123 atoms): 108 to 334 s each on 8 vCPUs (AMD EPYC, AMD EPYC 9755).", "r²SCAN+rVV10 points that relax a cluster, with the search for lower states (first steps chosen on PET-MAD-S v1.6.0, corrected to them), in the DFT code, 3 runs (123 atoms): 1,623 to 4,064 s each on 32 vCPUs (AMD EPYC 9755, Intel Xeon).", "r²SCAN+rVV10 points that relax a cluster, with the search for lower states, in the DFT code (123 atoms): 2,244 s on 32 vCPUs (Intel Xeon).", "r²SCAN+rVV10 points that relax a cluster, with the search for lower states (first steps chosen on PET-OMat-S v1.0.0, corrected to them), in the DFT code, 2 runs (123 atoms): 853 to 1,884 s each on 32 vCPUs (Intel Xeon).", "search for a cluster's structures at the lone adatom's depth, on the learned potential PET-MAD-S v1.6.0, 3 runs (123 atoms): 153 to 300 s each on 16 vCPUs (AMD EPYC, Intel Xeon).", "search for a cluster's structures at the lone adatom's depth, on the learned potential PET-OMat-S v1.0.0, 3 runs (123 atoms): 121 to 187 s each on 16 vCPUs (AMD EPYC, Intel Xeon).", "r²SCAN+rVV10 points of a first look at a cluster (first steps chosen on PET-MAD-S v1.6.0, corrected to them), in the DFT code, 8 runs (123 atoms): 19 to 36 s each on one H100.", "r²SCAN+rVV10 points of a first look at a cluster (first steps chosen on PET-OMat-S v1.0.0, corrected to them), in the DFT code, 6 runs (123 atoms): 17 to 34 s each on one H100.", "RPBE points that relax a cluster, with the search for lower states (first steps chosen on PET-MAD-S v1.6.0, corrected to them), in the DFT code, 2 runs (123 atoms): 768 to 1,677 s each on 32 vCPUs (AMD EPYC 9755, Intel Xeon).", "PBEsol points that relax a cluster, with the search for lower states (first steps chosen on PET-MAD-S v1.6.0, corrected to them), in the DFT code, 2 runs (123 atoms): 861 to 1,232 s each on 32 vCPUs (AMD EPYC 9755, Intel Xeon).", "r²SCAN+rVV10 single points of a cluster lifted off its slab, with the search for lower states, in the DFT code, 2 runs (3 atoms): 323 to 452 s each on 8 vCPUs (AMD EPYC 9755)."]}